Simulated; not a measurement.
{"formula": "HgAl4O7", "space_group": "C2/c", "property": "effective masses", "method": {"name": "r²SCAN without spin–orbit coupling or phonons, as the bare bands' conductivity masses, averaged over each edge's carriers at 300 K", "program": "The DFT code and BoltzTraP2 26.3.1", "known_error": "In our tests against HSE06 with spin–orbit coupling, r²SCAN's mean masses were 8% off for the electrons of 12 semiconductors and 13% off for the holes of nine, which were mostly too light."}, "notes": ["A carrier's mass is the harmonic mean over directions.", "The distance to the next band is the least at one k-point, among the states within 0.1 eV of the edge.", "Values are capped at 50 mₑ. A heavier mass is only rough, and the interpolation's noise can make it far too light.", "Coordinates of k are in the reciprocal axes of the conventional cell.", "The remaining notes are on the crystal's structure and ground state.", "The gap in r²SCAN is typically 20 to 30% too narrow, by our tests."], "structure": {"cell": {"a": 12.752, "b": 8.946, "c": 5.45, "beta": 106.13}, "sites": [["Hg", "4e", 0, 0.2082, 0.25], ["Al", "8f", 0.1228, 0.4387, 0.7404], ["Al", "8f", 0.1594, 0.0831, 0.8098], ["O", "4e", 0, 0.4772, 0.25], ["O", "8f", 0.116, 0.0607, 0.0851], ["O", "8f", 0.119, 0.2519, 0.6512], ["O", "8f", 0.1956, 0.4474, 0.0741]], "relaxed_in": "r²SCAN", "starting_structure": "a guess, made by putting other elements into another crystal's structure, and relaxing or resizing it with learned potentials"}, "values": {"electron_mass_mₑ": 0.5, "electron_masses_by_direction_mₑ": {"at 18° from the normal to the ab plane": 0.45, "along b": 0.5, "at 18° from a": 0.56}, "electron_density_of_states_mass_mₑ": 0.49, "effective_density_of_conduction_states_at_300_K_per_cm3": 8.6e+18, "conduction_bottom_at": "Γ", "distance_to_the_next_conduction_band_eV": 1.48, "hole_mass_mₑ": 2.3, "hole_masses_by_direction_mₑ": {"along c": 0.77, "normal to the bc plane": "over 50", "along b": "over 50"}, "hole_density_of_states_mass_mₑ": 8.6, "effective_density_of_valence_states_at_300_K_per_cm3": 6.3e+20, "valence_top_at": "zone-boundary point k = (1, 0, 0)", "distance_to_the_next_valence_band_eV": 0.07}, "ground_state": {"method": "r²SCAN", "program": "dft", "energy_above_hull_meV_per_atom": 65, "magnetic_order": "none"}, "notes_on_the_results": {"notes": ["The valence band comes within 0.02 eV of its top at Γ too.", "Holes, whose edge lies at the zone-boundary point k = (1, 0, 0): 0.77 mₑ along c, 180 normal to the bc plane and over 480 along b, with a harmonic mean of 2.29. Their band comes within 0.02 eV of that edge at Γ, where the gap counts as direct. Their density-of-states mass, with all bands and valleys, is 8.59 mₑ. At the edge's own wavevector, the next band lies 0.21 eV lower. Among the states within 0.1 eV of the edge, that vertical distance falls to about 0.07 eV."]}, "run_times": {"this_property": ["r²SCAN single point with band energies, 5 runs (24 atoms, 36 k-points): from 9 s (bands at 57 k-points) to 38 s (bands at 263 k-points) on 16 vCPUs (Intel Xeon), summing to 2.2 min.", "r²SCAN single point with band energies (24 atoms, 36 k-points, bands at 1 k-point): 10 s on 4 vCPUs (Intel Xeon).", "BoltzTraP2, band interpolation and Boltzmann transport (24 atoms, 4 bands, 560 irreducible k-points): 6 s on 4 vCPUs (AMD EPYC).", "Together these used 37 vCPU-minutes."]}}